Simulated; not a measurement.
{"formula": "BaCoCm2S5", "space_group": "I4/mcm", "property": "effective masses", "method": {"name": "r²SCAN without spin–orbit coupling or phonons, as the bare bands' conductivity masses, averaged over each edge's carriers at 300 K", "program": "The DFT code and BoltzTraP2 26.3.1", "known_error": "We have no test on magnets or on f bands, whose masses depend strongly on the functional."}, "notes": ["A carrier's mass is the harmonic mean over directions.", "The distance to the next band is the least at one k-point, among the states within 0.1 eV of the edge.", "The moments are held in their order, which a real crystal may have lost at 300 K. Another order, even of nearly the same energy, can halve or double a heavy mass.", "In reality an actinide's 5f bands are much changed by spin–orbit coupling and by correlation, which are left out, so the figures for any edge that is made of them are only a rough guide.", "The remaining notes are on the crystal's structure and ground state.", "Nearly all the compounds of Cm from which the hull is built are copies of like elements' compounds, so a missing competing phase is likelier than usual.", "r²SCAN can choose the wrong magnetic order, or give one to a crystal that really has none."], "caution": "Some of these results are doubtful; see the notes after them.", "values": {"electron_mass_mₑ": 1.0, "electron_masses_by_direction_mₑ": {"in the ab plane": 1.9, "along c": 0.54}, "electron_density_of_states_mass_mₑ": 1.1, "effective_density_of_conduction_states_at_300_K_per_cm3": 3e+19, "distance_to_the_next_conduction_band_of_its_spin_eV": 0.48, "hole_mass_mₑ": 0.88, "hole_masses_by_direction_mₑ": {"in the ab plane": 0.76, "along c": 1.3}, "hole_density_of_states_mass_mₑ": 0.85, "effective_density_of_valence_states_at_300_K_per_cm3": 2e+19, "distance_to_the_next_valence_band_of_its_spin_eV": 0.15}, "structure": {"cell": {"a": 7.77, "c": 13.503}, "sites": [["Ba", "4a", 0, 0, 0.25], ["Co", "4b", 0, 0.5, 0.25], ["Cm", "8h", 0.1626, 0.6626, 0], ["S", "4c", 0, 0, 0], ["S", "16l", 0.1472, 0.6472, 0.3659]], "relaxed_in": "r²SCAN", "starting_structure": "a guess, made by putting other elements into another crystal's structure, with its cell estimated from like compounds, by learned potentials and a fit to DFT's volumes"}, "ground_state": {"method": "r²SCAN", "program": "dft", "energy_above_hull_meV_per_atom": 20, "magnetic_order": "antiferromagnetic"}, "notes_on_the_results": {"notes": ["The gap of these bands, 0.69 eV, is well under HSE06's, 1.93, so their edges may be other states than the real ones, or have other shapes.", "The magnetic cell is twice as large as the crystal's primitive cell. That folds the bands, so the next band can be the same one, brought from another wavevector.", "The remaining notes are on the crystal's structure and ground state.", "The ground state's band edges weren't searched for again with spin–orbit coupling, so its gap with that may be too wide.", "Without a U, the gap in r²SCAN of a compound with moments on an open d shell can be several times too narrow."]}, "run_times": {"this_property": ["r²SCAN single point with band energies, 9 runs (36 atoms, 75 k-points, spin-polarised): from 74 s (bands at 15 k-points) to 7.4 min (bands at 118 k-points) on 16 vCPUs (Intel Xeon), summing to 45 min.", "BoltzTraP2, band interpolation and Boltzmann transport (36 atoms, 14 bands, 327 irreducible k-points): 5 s on 4 vCPUs (AMD EPYC).", "Together these used 12 vCPU-hours."]}}